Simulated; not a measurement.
{"formula": "MnF5", "space_group": "Pnma", "property": "magnetic ground state among collinear orders", "method": {"name": "r²SCAN+rVV10", "program": "dft", "known_error": "On insulators without a U in our tests, it told rightly whether a magnet has a net moment or is an antiferromagnet in 124 of 135, missed measured ordered moments by 0.4 μB on average, and gave an order to 9 of 22 that really have none. Its competing phases and elements may have used any of our builds. Put on one zero, their energies agreed within 0.13 meV per atom in nine of ten, but about one magnetic run in fifty ended in another state."}, "notes": ["The moments are spins alone, and a site's is that within a sphere whose radius is about 0.4 of its atom's shortest bond.", "A label such as F2 counts that element's sites, in the structure's order.", "Without a U, the gap in r²SCAN+rVV10 of a compound with moments on an open d shell can be several times too narrow."], "caution": "Some of these results are doubtful; see the notes after them.", "values": {"magnetic_order": "ferromagnetic", "kind_of_order_is_decided_in_this_method": true, "net_moment_μB_per_formula_unit": 2.0, "magnetisation_T": 0.3, "site_moments_μB": {"Mn": 1.66, "F2": 0.04, "F3": 0.06, "F4": -0.04}, "list_of_orders": [{"order": "parallel spins", "energy_meV_per_magnetic_atom": 0}, {"order": "spins opposed in all of the Mn–Mn pairs at 3.68 Å, none at 4.80 Å and all at 5.57 Å", "energy_meV_per_magnetic_atom": 2.4}, {"order": "spins opposed in none of the Mn–Mn pairs at 3.68 Å, half at 4.80 Å and none at 5.57 Å", "energy_meV_per_magnetic_atom": 5.0}, {"order": "spins opposed in half of the Mn–Mn pairs at 3.68 Å, all at 4.80 Å and half at 5.57 Å", "energy_meV_per_magnetic_atom": 5.3}]}, "structure": {"cell": {"a": 5.251, "b": 7.882, "c": 7.49}, "sites": [["Mn", "4c", 0.2635, 0.25, 0.0781], ["F", "4c", 0.0887, 0.25, 0.3048], ["F", "4c", 0.4252, 0.25, 0.8834], ["F", "4c", 0.4805, 0.25, 0.5301], ["F", "8d", 0.2266, 0.5369, 0.6191]], "relaxed_in": "r²SCAN+rVV10", "starting_structure": "a guess, made by putting other elements into another crystal's structure, and relaxing or resizing it with learned potentials"}, "ground_state": {"method": "r²SCAN+rVV10", "program": "dft", "energy_above_hull_meV_per_atom": 22}, "notes_on_the_results": {"notes": ["By their coarse meshes of k-points, the list's energies can be several meV off.", "Another structure of this formula, one built by analogy with a form of CrF₅, in space group Pbcm, lies 15 meV per atom below the crystal.", "The pairs that F bridges at over 140° are Mn–F–Mn at 3.68 Å (146°).", "This is the lowest state found from 25 collinear starts. The list's distances and energies, per Mn, are from rougher runs with fewer k-points, on the structure relaxed from parallel spins. With the two compared states relaxed and with the full k-points, the best other state lies 2.3 meV per Mn higher. The list leaves out further states, from +5.6 up."]}}